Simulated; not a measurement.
{"formula": "AgPS2", "space_group": "R-3", "property": "orbital make-up of the electronic states", "method": {"name": "r²SCAN, with Löwdin's projections of the states", "program": "our DFT code", "known_error": "In our tests on 61 crystals, our DFT code and VASP agreed within 0.05 eV on a centre and 1 point on a share nine times in ten, but another choice of orbitals often changes a share by 10 to 60% of itself, and typically moves a centre by 0.1 eV, or by 0.3 for an early metal's d and 0.7 for a metal's p."}, "notes": ["Our DFT code projects the states on free atoms' orbitals, made orthogonal by Löwdin's method, and our own script averages over energy, so counts and shares are approximate.", "A shell's centre is the mean energy of the middle 80% of its filled states, over all its element's atoms, and its marks are the means around their 10% and 90% points. Its count includes its share of the bonds, so a formally empty shell has one too.", "Energies are from the valence-band top, and states are counted down to −12 eV, or −17 for P 3p and S 3p. A shell may have gaps between its marks, so its centre is a mean and needn't be a level. Weight in a distant band can pull a mark far out, and the centre too.", "The shares of the highest filled and the lowest empty state are means over any states that are degenerate with them. Those within 0.3 eV can differ, since a flatter band nearby can outweigh that state.", "The rest of the states lies in shells that aren't named, such as most elements' outer s, or in no orbital, as between the atoms. Most metals' empty p shells aren't projected on, so their neighbours' counts and shares take in part of that weight.", "The remaining notes are on the crystal's structure and ground state.", "r²SCAN puts Cu's and Ag's filled d levels too high, so such a compound's gap is typically 0.6 to 1.1 eV too narrow, and can close."], "caution": "The crystal's structure or ground state is in some doubt; see the notes after the results.", "values": {"filled_shells": {"Ag 4d": {"electrons_per_atom": 9.9, "centre_eV": -3.1, "lower_mark_eV": -4.4, "upper_mark_eV": -1.5}, "P 3p": {"electrons_per_atom": 2.9, "centre_eV": null, "lower_mark_eV": null, "upper_mark_eV": -1.2}, "S 3p": {"electrons_per_atom": 4.5, "centre_eV": -3.44, "lower_mark_eV": -7.2, "upper_mark_eV": -0.6}}, "shares_within_0.3_eV_of_the_valence_band_top_percent": {"S 3p": 63, "Ag 4d": 17, "P 3p": 11, "the rest": 9}, "shares_within_0.3_eV_of_the_conduction_band_bottom_percent": {"P 3p": 36, "S 3p": 30, "Ag 4d": 1, "the rest": 33}, "shares_of_the_highest_filled_state_percent": {"S 3p": 67, "Ag 4d": 19, "P 3p": 8, "the rest": 5}, "shares_of_the_lowest_empty_state_percent": {"P 3p": 36, "S 3p": 31, "Ag 4d": 2, "the rest": 31}}, "structure": {"cell": {"a": 13.562, "c": 9.632}, "sites": [["Ag", "18f", 0.0061, 0.4163, 0.3172], ["P", "18f", 0.0421, 0.16, 0.2864], ["S", "18f", 0.0296, 0.444, 0.8322], ["S", "18f", 0.041, 0.1576, 0.8182]], "relaxed_in": "r²SCAN", "starting_structure": "a guess, made by putting other elements into another crystal's structure, and relaxing or resizing it with learned potentials"}, "ground_state": {"method": "r²SCAN", "program": "our DFT code", "energy_above_hull_meV_per_atom": 68, "magnetic_order": "none"}, "notes_on_the_results": {"notes": ["Part of P 3p lies far down, among the s bands, which pull its lower mark down to −13.3 eV, and can pull its centre too, which comes out at −5.04 eV, so neither is given as a value.", "The remaining notes are on the crystal's structure and ground state.", "Learned potentials relaxed some other structures of this formula and put them higher, and DFT didn't calculate them, so one may still be lower."]}, "run_times": {"this_property": ["Our DFT code, r²SCAN single point with density of states (24 atoms, 4×4×4 k-mesh, 8×8×8 k-mesh for the density of states): 83 s on 16 vCPUs (Intel Xeon)."]}}